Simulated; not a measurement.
{"property": "ideal tensile strength", "host": "TiAl3", "host_structure": "D0₂₂", "load": "tension along [1 1 0]", "series": ["Ideal strengths of D0₂₂ TiAl3", "The ideal strength of D0₂₂ crystals in tension along [1 1 0]"], "definition": "The crystal is stretched along [1 1 0], which is z, with its atoms and the other five stresses relaxed. The x axis is along [0 0 1]. The ideal strength is the first peak of the true stress against the engineering strain, along a path that keeps the cell's periodicity and the symmetry that the load leaves. It is an upper bound for a crystal with no defects, and real ones usually fail far below it.", "method": "r²SCAN, PBEsol and RPBE each relaxed the crystal and followed its own path, in VASP 6.6.1 (a patched build), in a cell of 4 atoms with 3,087 k-points and Methfessel–Paxton smearing of 0.2 eV. All values are from plane waves to 600 eV and the PAW datasets Ti_sv_GW and Al. Stresses were corrected for the basis's Pulay stress. An optimiser of ours relaxed whatever the load's symmetry leaves free, until what was left should change the stress by about 1% or 0.02 GPa, though a point, even the peak, can be some 6% high where the crystal is about to give way. The highest point was then nudged, within that symmetry, and relaxed again more tightly. A fall of under 2% or 0.12 GPa isn't counted as a peak. The peak is the highest calculated point, so its strain can be off by half a step, and its stress can be about 2% low. The runs had no spin. r²SCAN's path was tested near its highest stress, and further back if it was unstable there. The test took the phonons by finite displacements (Phonopy), at the 8 wavevectors of a supercell of 32 atoms with 128 k-points, and long waves in every direction from the elastic constants under that stress. It misses instabilities at other wavevectors, and any that has healed by that strain. Wavevectors are in the conventional cell's reciprocal vectors. There is no spin–orbit coupling, zero-point motion or temperature.", "known_errors": "On the cases calculated so far, the main method missed its check against published measurements, most of them taken from abstracts or at second hand: the limit in tension should be at least the strength of the best whiskers, nanowires and sheets, and was 2.4 times that at the median of 31 axes. But it was over 10% below in 5, mostly fcc metals along [1 1 0], whose measurements are themselves doubtful. Over all, the order was right in 84% of the pairs whose measurements differ by over 30%. In a sample of cases, a finer k-mesh with less smearing moved most peaks by under 1%, but several metals' by up to 7%. Where a curve pauses, the mesh can also decide whether that pause counts as the first peak, and so change the value severalfold. Single points in a second code, our DFT code, on the same structures gave most peak stresses within 2%, and all over 1 GPa within 6%. A metal's first slope is less certain than its peak. ", "doubts": ["Some of these results are doubtful; see the notes after them."], "peak_stress_GPa": {"r2SCAN": 21.1, "PBEsol": 20.3, "RPBE": 18.2}, "agreement": "The methods span 2.9 GPa, or 15% of their mean size.", "strain_at_the_peak_percent": {"r2SCAN": 17.5, "PBEsol": 17.5, "RPBE": 17.5}, "how_the_path_ends": {"r2SCAN, PBEsol and RPBE": "The stress passes through a smooth peak."}, "earlier_instability": "In r²SCAN no tested phonon or long wave is clearly unstable at a strain of 15.0%, where the stress is 98% of its highest.", "peak_stress_over_modulus_under_this_load_r2SCAN": 0.075, "unstrained_crystal": {"space_group": "I4/mmm (139)", "conventional_cell_to_which_the_indices_refer": {"r2SCAN": {"a_ang": 3.821, "c_ang": 8.559}, "PBEsol": {"a_ang": 3.817, "c_ang": 8.558}, "RPBE": {"a_ang": 3.872, "c_ang": 8.676}}, "modulus_under_this_load_from_the_elastic_constants_r2SCAN_GPa": 282, "the_same_from_a_parabola_through_the_path's_first_three_points_r2SCAN_GPa": 280, "structure_r2SCAN": {"cell_ang": [[4.28, -2.702, 0.0], [4.28, 2.702, 0.0], [-4.28, 0.0, 2.702]], "atoms_ang": ["Ti 0.000 0.000 0.000", "Al 4.280 0.000 0.000", "Al 2.140 -1.351 1.351", "Al 2.140 1.351 1.351"]}}, "path_r2SCAN": {"columns": ["strain_percent", "stress_GPa", "energy_meV_per_atom", "volume_change_percent", "strain_along_x_percent", "strain_along_y_percent", "the_Ti–Al_bond_that_stretches_most_ang"], "rows": ["0.0 | 0.0 | 0.0 | 0.0 | 0.0 | 0.0 | 2.702", "1.0 | 2.68 | 1.4 | 0.8 | -0.2 | 0.0 | 2.729", "2.5 | 6.26 | 8.0 | 2.0 | -0.5 | 0.0 | 2.769", "5.0 | 11.2 | 29.4 | 3.9 | -1.1 | 0.0 | 2.837", "7.5 | 15.0 | 61.2 | 5.7 | -1.6 | -0.1 | 2.905", "10.0 | 17.8 | 100.6 | 7.5 | -2.2 | -0.1 | 2.972", "12.5 | 19.6 | 145.1 | 9.0 | -3.0 | -0.1 | 3.04", "15.0 | 20.7 | 192.8 | 10.5 | -3.8 | -0.2 | 3.107", "17.5 | 21.1 | 241.7 | 11.7 | -4.8 | -0.2 | 3.175", "20.0 | 20.6 | 289.9 | 12.5 | -6.0 | -0.2 | 3.242"]}, "tests_of_stability_r2SCAN": {"columns": ["strain_percent", "lowest_phonon", "stiffness_of_the_softest_long_wave_GPa"], "rows": ["15.0 | 1.09 THz at q = (0.5, -0.5, 0) | 16.2"]}, "path_PBEsol_strain_percent_and_stress_GPa": "0.0 0.0; 1.0 2.58; 2.5 6.02; 5.0 10.7; 7.5 14.4; 10.0 17.1; 12.5 18.8; 15.0 19.9; 17.5 20.3; 20.0 19.8", "path_RPBE_strain_percent_and_stress_GPa": "0.0 0.04; 1.0 2.35; 2.5 5.45; 5.0 9.68; 7.5 12.9; 10.0 15.3; 12.5 16.9; 15.0 17.8; 17.5 18.2; 20.0 17.7", "at_the_highest_stress_r2SCAN": {"space_group": "Fmmm (69)", "stresses_xx_yy_zz_yz_xz_xy_GPa_tension_positive": [0.0, 0.0, 21.1, 0.0, 0.0, 0.0], "bonds_in_the_cell_with_their_lengths_unstrained_and_here_ang": ["2 Ti–Al: 2.70 to 3.17", "2 Al–Al: 2.70 to 3.17", "8 Ti–Al: 2.87 to 2.91", "8 Al–Al: 2.87 to 2.91", "2 Ti–Al: 2.70 to 2.70", "2 Al–Al: 2.70 to 2.70"], "structure": {"cell_ang": [[4.076, -2.696, 0.0], [4.076, 2.696, 0.0], [-4.076, 0.0, 3.175]], "atoms_ang": ["Ti 0.000 0.000 0.000", "Al 4.076 0.000 0.000", "Al 2.038 -1.348 1.587", "Al 2.038 1.348 1.587"]}}, "notes_on_the_results": {"doubts": ["At the highest stress, r²SCAN has a state with moments of up to 0.51 μB that is 1.6 meV an atom lower. On the same structure its stress is about 20.6 GPa, against 21.1 without spin."]}, "run_times": ["r²SCAN relaxation of the crystal, in VASP (4 atoms): 1,099 s on 16 vCPUs (AMD EPYC).", "r²SCAN relaxations along the path, in VASP, 2 runs (4 atoms): 881 to 1,266 s each on 16 vCPUs (AMD EPYC).", "r²SCAN single point at the peak, and a trial of moments, in VASP (4 atoms): 765 s on 16 vCPUs (AMD EPYC).", "r²SCAN phonons and stiffness of the unstrained crystal, in VASP (32 atoms): 3,441 s on 32 vCPUs (AMD EPYC).", "r²SCAN phonons and stiffness of the strained crystal, in VASP (32 atoms): 6,441 s on 32 vCPUs (Intel Xeon).", "PBEsol relaxation of the crystal, in VASP (4 atoms): 74 s on 16 vCPUs (AMD EPYC).", "PBEsol relaxations along the path, in VASP (4 atoms): 743 s on 16 vCPUs (AMD EPYC).", "RPBE relaxation of the crystal, in VASP (4 atoms): 87 s on 16 vCPUs (AMD EPYC).", "RPBE relaxations along the path, in VASP (4 atoms): 612 s on 16 vCPUs (AMD EPYC)."]}